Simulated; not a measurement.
{"material": "P6₃/mmc Lu(0001) on Fm-3m ZrO₂(111)", "family": "metals on semiconductors and insulators", "design": {"substrate": "ZrO2 Fm-3m", "film": "Lu", "fit": 1}, "method": "One abrupt interface between two stoichiometric slabs in vacuum, at 0 K, with the film strained to the substrate. Indices are on the axes of each space group's standard setting. Each crystal was relaxed beforehand in r²SCAN+rVV10 in VASP. The learned potential PET-MAD ranked its faces and endings, and with D3 chose the arrangement, and but for magnetic metals and some other magnets set the film's thinning and inner displacements and each slab's far face, which DFT holds as they are. r²SCAN+rVV10 in our DFT code (PAW, 480 eV, dipole correction) relaxed up to 6 Å on each side of the interface, and the same atoms of each slab alone, for up to three pairs of endings. The values are those of the pair with the highest work of separation less the cost of its two cuts, which is the potential's less what the bare slabs gain in DFT. Band edges are those of the unstrained bulk crystals in HSE06, plus any spin–orbit shift from r²SCAN in VASP, lined up by the atoms' potentials in each slab's middle, and followed to the interface along any field there.", "check_against_measurements": {"summary": "The barriers were compared with published measurements on 249 pairs, whatever face was measured and with a pair's two barriers related by its measured gap, and were 0.45 eV off for electrons and 0.53 for holes (root mean square), with the largest misses on wide gaps. Their differences between two substrates under one metal beat predicting none, though for electrons only narrowly without the gaps of over 5 eV, but those between two metals on one substrate didn't: they were 0.44 eV off against 0.38, though 70% of those measured at 0.2 eV or more had the right sign. The works were compared with those of 62 pairs, mostly from liquid drops on ceramics or glass and then raised by 28% (the median by which the solid metals' calculated surface energies exceed their liquids' measured surface tensions), and were 0.76 J/m² too high on average, most of all on nitrides, SiC and diamond, and their differences were worse than predicting none (1.04 against 0.54 J/m²). The dipole is unchecked. Where two metals' barriers were calculated to differ by 0.65 eV or more, the measured difference was typically a third of that, so a ranking of metals is the calculation's, and may not hold in real contacts. The 25 electron barriers that were calculated at 0.6 eV or less, with 1.5 eV or more for holes, were 0.5 eV too low on average. About a fifth of the library was added after this comparison: most of its magnets, ordered alloys and semimetals, every crystal of over 24 atoms, and those with Pr, Nd or a noble gas. Eleven electron barriers with those metals, seven of them Cr's, were then 0.77 eV off, or 0.43 without Cr on BN, which was 2.2 eV too low. Three more were stopped unfinished.", "properties": {"electron barrier": {"bar": "missed, with an error in a change of substrate of 0.63 eV, against a bar of 0.40 and 1.31 for predicting no change", "least_change_taken_as_resolved": "0.65 eV"}, "hole barrier": {"bar": "missed, with an error in a change of substrate of 0.80 eV, against a bar of 0.40 and 1.71 for predicting no change", "least_change_taken_as_resolved": "0.8 eV"}}, "failed": {"a barrier's change between two metals on one substrate": "an error of 0.44 eV, against a bar of 0.40 and 0.38 for predicting no change", "work of separation": "an error in a change of 1.04 J/m², against a bar of 0.45 and 0.54 for predicting no change"}}, "known_limit": "Against measurements of liquid metals on crystals with a gap, this method's works of separation did worse than predicting no change. They are those of ideal, clean faces, and can be many times the measured ones, above all on diamond, SiC and nitrides. Where our DFT code holds a lanthanide's 4f shell in the core, it uses pslibrary's PAW files with an added f projector. That projector was set by agreement with VASP, so a repeat in VASP isn't wholly independent. Our DFT code often warns that a k-mesh, which is shifted off Γ, lacks the crystal's symmetry. For 107 bulk crystals with that warning, the HSE06 gaps were within 0.1 eV of VASP's. Its effect on the slabs is untested.", "warnings": ["The 4f electrons of Lu are held in the core, as for a trivalent atom, by pslibrary's PAW files with an added f projector that was set by agreement with VASP.", "Nothing tests whether the two crystals would react, or whether this interface could be grown. Other faces, endings or oxygen contents can give very different values."], "caution": "Some of these results are doubtful; see the notes after them.", "substrate": {"formula": "ZrO2", "space_group": "Fm-3m", "lattice_lengths_A": [5.081, 5.081, 5.081], "face": "(111)", "cells_in_the_ending": 1, "outer_planes_before_relaxing": "O, Zr at 0.7 Å, O at 1.5 Å, O at 2.9 Å", "hse06_gap_eV": 5.0, "r2scan_rvv10_gap_without_spin_orbit_coupling_eV": 3.89, "spin_orbit_coupling_included": true, "bare_ionisation_energy_eV": 7.88, "bare_electron_affinity_eV": 2.89}, "film": {"formula": "Lu", "space_group": "P6_3/mmc", "lattice_lengths_A": [3.5, 3.5, 5.46], "face": "(0001)", "cells_in_the_ending": 1, "outer_planes_before_relaxing": "Lu, Lu at 2.7 Å", "note": "The lattice lengths are the unstrained crystal's, and the bare levels the strained film's.", "bare_work_function_eV": 3.4}, "fit": "1 cell of Lu(0001) on 1 of ZrO₂(111), with [1-210] along [10-1], in 11.2 Å² and 26 atoms; the film is strained by +2.6% and +2.6% in the plane and −1.4% along its normal", "values": {"electron_barrier_eV": 0.44, "hole_barrier_eV": 4.56, "work_of_separation_J_per_m2": 2.47, "shortest_distance_across_A": 2.1, "interface_dipole_eV": 0.08}, "standard_errors": {"electron_barrier_eV": 0.2, "hole_barrier_eV": 0.2, "interface_dipole_eV": 0.2}, "definitions": {"electron_barrier_eV": "The substrate's conduction edge less the Fermi level.", "hole_barrier_eV": "The Fermi level less the substrate's valence edge.", "work_of_separation_J_per_m2": "The energy to part the interface into two relaxed slabs, with the film still strained.", "shortest_distance_across_A": "The shortest distance between an atom of the substrate and one of the film.", "interface_dipole_eV": "How far joining raises the film's levels against the substrate's, from where a common vacuum level puts them.", "standard_errors": "Rough allowances for tied endings, a field in a slab, charge in r²SCAN's bands or a semimetal's gap on the k-mesh. They aren't statistical, and leave out the method's own error."}, "search": ["the learned potential PET-MAD, with D3's dispersion, relaxed 32 placings, and has a work of separation of 2.73 J/m² for this one", "ZrO₂ ends, before relaxing and in one cell of its face, in O, Zr at 0.7 Å, O at 1.5 Å, O at 2.9 Å", "Lu ends, before relaxing and in one cell of its face, in Lu, Lu at 2.7 Å"], "other_endings": [], "bonding": "shortest distance across 2.10 Å (Lu–O, the film's atom first); contacts within 1.17 times their covalent radii and 0.7 Å of both atoms' shortest: Lu–O 8.9 per nm² at 2.10 Å", "structure": {"cell_A": [[3.593, 0.0, 0.0], [-1.796, 3.111, 0.0], [0.0, 0.0, 46.08]], "symbols": "O Zr O O Zr O O Zr O O Zr O O Zr O O Zr O O Zr O Lu Lu Lu Lu Lu", "substrate_atoms": 21, "positions_from_the_learned_potential_A": [[0.0, 2.07, 7.1], [1.79, 3.1, 7.89], [1.8, 1.04, 8.63], [1.8, 3.11, 10.04], [1.79, 1.03, 10.79], [0.0, 2.07, 11.52], [1.8, 1.04, 12.99], [0.0, 2.07, 13.72], [-0.0, 0.0, 14.45], [0.0, 2.07, 15.92], [-0.0, 0.0, 16.65], [1.8, 1.04, 17.39], [-0.0, 0.0, 18.85], [1.8, 1.04, 19.59], [0.0, 2.07, 20.32], [1.8, 1.04, 21.81], [0.0, 2.08, 22.47], [0.0, 0.0, 23.26], [0.0, 2.08, 24.75], [-0.0, 0.0, 25.4], [1.8, 1.04, 26.3], [1.83, 1.04, 38.98], [0.03, 0.0, 36.39], [1.83, 1.04, 33.73], [-1.76, 3.11, 31.08], [1.8, 1.04, 28.44]], "relaxed_positions_A": [[0.0, 2.07, 7.1], [1.79, 3.1, 7.89], [1.8, 1.04, 8.63], [1.8, 3.11, 10.04], [1.79, 1.03, 10.79], [0.0, 2.07, 11.52], [1.8, 1.04, 12.99], [0.0, 2.07, 13.72], [0.0, 0.0, 14.45], [0.0, 2.07, 15.92], [0.0, 0.0, 16.65], [1.8, 1.04, 17.39], [0.0, 0.0, 18.85], [1.8, 1.04, 19.59], [0.0, 2.07, 20.32], [1.8, 1.04, 21.78], [-0.0, 2.07, 22.51], [-0.0, 0.0, 23.25], [-0.0, 2.07, 24.74], [-0.0, -0.0, 25.45], [1.8, 1.04, 26.28], [1.81, 1.03, 39.11], [0.0, -0.0, 36.52], [1.8, 1.04, 33.86], [-1.79, 3.11, 31.14], [1.8, 1.04, 28.38]], "largest_force_eV_per_A": 0.075}, "notes_on_the_results": {"warnings": ["The Fermi level has reached r²SCAN's own conduction band, whose carriers hold it back, so the barriers are less sure. The edges are read just behind the relaxed atoms."]}, "run_times": ["structure search with the learned potential PET-MAD and D3 (26 atoms): 114 s on 16 vCPUs (AMD EPYC).", "r²SCAN+rVV10 potentials and edges of a bulk crystal in our DFT code (3 atoms): 3 s on 16 vCPUs (AMD EPYC).", "HSE06 band edges of a bulk crystal in our DFT code (3 atoms): 7 s on 16 vCPUs (Intel Xeon).", "r²SCAN+rVV10 relaxation of a slab in our DFT code, 2 runs (5 to 26 atoms): 35 to 367 s each on 16 vCPUs (AMD EPYC).", "r²SCAN+rVV10 single point of a slab in our DFT code, 2 runs (5 to 26 atoms): 7 to 308 s each on 16 vCPUs (AMD EPYC, Intel Xeon).", "r²SCAN+rVV10 relaxation of a slab in our DFT code (21 atoms): 25 s on 16 vCPUs (AMD EPYC).", "r²SCAN+rVV10 single point of a slab in our DFT code (21 atoms): 12 s on 16 vCPUs (AMD EPYC)."]}